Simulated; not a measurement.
{"formula": "Sr10Si6F", "space_group": "I-42m", "property": "magnetic ground state among collinear orders", "method": {"name": "r²SCAN", "program": "dft", "known_error": "On metals with no moment on V to Ni or in an f shell in our tests, it told rightly whether a magnet has a net moment or is an antiferromagnet in 4 of 7, gave moments to 7 of 18 that have no magnetic order, and made weak magnets' moments several times too large. Its competing phases and elements may have used any of our builds. Put on one zero, their energies agreed within 0.13 meV per atom in nine of ten, but about one magnetic run in fifty ended in another state."}, "notes": ["The moments are spins alone, and a site's is that within a sphere whose radius is about 0.4 of its atom's shortest bond.", "A label such as Sr1 counts that element's sites, in the structure's order."], "caution": "Some of these results are doubtful; see the notes after them.", "structure": {"cell": {"a": 8.056, "c": 15.779}, "sites": [["Sr", "4d", 0, 0.5, 0.25], ["Sr", "8i", 0.1691, 0.1691, 0.1004], ["Sr", "8i", 0.18, 0.18, 0.3905], ["Si", "4c", 0, 0.5, 0], ["Si", "8i", 0.1065, 0.1065, 0.7488], ["F", "2a", 0, 0, 0]], "relaxed_in": "r²SCAN", "starting_structure": "a guess, made by putting other elements into another crystal's structure, and relaxing or resizing it with learned potentials"}, "values": {"magnetic_order": "ferromagnetic", "kind_of_order_is_decided_in_this_method": false, "net_moment_μB_per_formula_unit": 0.74, "magnetisation_T": 0.017, "site_moments_μB": {"Sr1": 0.04, "Si2": 0.04}, "spin_polarisation_at_fermi_level_percent": -44}, "ground_state": {"method": "r²SCAN", "program": "dft", "energy_above_hull_meV_per_atom": 4}, "notes_on_the_results": {"notes": ["The polarisation is averaged over about 0.1 eV, and is negative since it favours the minority spin.", "The magnetic order is undecided, since a rougher run with opposed spins, which are slight within the atomic spheres, ended near or below parallel spins and wasn't followed up. The values are for the lowest of the other states. DFT often gives a metal weak moments that the real one lacks, so this one's may not be real.", "No state is clearly lower than this one, of those found from seven collinear starts. One rougher run, whose opposed spins are slight within the atomic spheres, ended 0.3 meV per magnetic atom below parallel spins, and isn't counted among the other states. The atoms that count as magnetic here are 1/5 of the Sr and 2/3 of the Si."]}}